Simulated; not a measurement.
{"formula": "Y4Rh3Ag", "space_group": "P4/mmm", "property": "Bader charges", "method": {"name": "r²SCAN, with Bader's analysis of the density", "program": "our DFT code", "known_error": "In our tests on over 100 crystals, our DFT code's and VASP's mean charges of an element differed by 0.01 e in the median, and by about 0.3 e at most, in perchlorates, where our DFT code's match a calculation with all the electrons."}, "notes": ["Sites are numbered by element in the order of the structure's list, and are given only where an element's atoms differ by 0.05 e or more.", "A Bader charge is not an oxidation state: in a salt it's usually smaller, and in an alloy it also counts how the atoms share the space.", "Our own script averages the atoms' charges, and gives any maximum of the density on a bond between two like atoms of a non-metal or metalloid to those atoms.", "Electrons between the atoms, as in an electride, count as an atom's unless the density has a maximum there."], "values": {"mean_charges_e": {"Y": 1.6, "Rh": -1.73, "Ag": -1.23}, "charges_of_unlike_sites_e": {"Rh1": -1.66, "Rh2": -1.76}, "mean_basin_volumes_Å3": {"Y": 15.2, "Rh": 26.2, "Ag": 28.0}}, "structure": {"cell": {"a": 3.426, "c": 14.257}, "sites": [["Y", "2g", 0, 0, 0.1201], ["Y", "2g", 0, 0, 0.3586], ["Rh", "1c", 0.5, 0.5, 0], ["Rh", "2h", 0.5, 0.5, 0.2427], ["Ag", "1d", 0.5, 0.5, 0.5]], "relaxed_in": "r²SCAN", "starting_structure": "a guess, made by putting other elements into another crystal's structure, and relaxing or resizing it with learned potentials"}, "ground_state": {"method": "r²SCAN", "program": "our DFT code", "energy_above_hull_meV_per_atom": 0, "magnetic_order": "none"}, "run_times": {"this_property": ["Our DFT code, r²SCAN single point with Bader charges (8 atoms, 512 k-points): 18 s on 4 vCPUs (AMD EPYC)."]}}